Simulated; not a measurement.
{"what": "One O atom of 5 eV hits a rearranged form of amorphous Si₃N₄ with NH₂ and NH, along the normal, as an ion from a plasma would", "aimed_at": "point 1 of an evenly scattered sequence", "series": "Other records change one of the energy, the projectile, the angle, the aim and the surface.", "method": "Born–Oppenheimer dynamics on r²SCAN forces from plane-wave PAW DFT in VASP, at a cutoff of 400 eV, with the PAW files Si_GW, N_GW_new, H_GW and O_GW_new, the Γ point, Gaussian smearing of 0.08 eV and no dipole correction. Our script moved the atoms by velocity Verlet, with a varying time step. The slab was relaxed in r²SCAN, to forces of 0.04 eV/Å, and starts at rest, with no thermal or zero-point motion. The O arrives as a neutral atom with 5 eV far from the surface, and stands for an ion that has been neutralised on its way in. It starts spin-polarised, and the total spin is free to change. A lower spin is tried as it nears an atom, and is taken once it's the lower state, with the difference going into the projectile's motion. The atoms at the slab's back are on weak springs, with friction and a mass of at least 16 daltons, so that they take up the shock as a deep solid would. Atoms over 6.1 Å to the side of the first contact have a weaker friction, which takes up what would have spread sideways, unless the projectile has touched them or they're off their sites. Spin-polarised states are tried as atoms come loose. They're also tried every 70 steps while a bond is broken. If a trial's state is lower, and the atom or group that gains the moment is loose, that gets the difference back as motion, having been pulled back by too high a state. Otherwise the difference is lost. Whatever comes clear of the slab is taken out of the cell, and its energy is corrected for the rest of its way by calculating it and the slab apart. The run ends 60 fs after the last atom had 1 eV or was on its way out, or at a limit of time or steps. It goes on for up to 510 fs after the hardest collision while a halogen, or a projectile heavier than He, is driven in and most of the energy is potential, since it may then rebound. If a bond has changed, an atom other than H is over 2 Å from its place, or the slab has gained or lost an atom, it's then relaxed with its back held, which is a sudden quench.", "surface": "The slab was cut from a glass that learned NEP potentials quenched from the melt, and that r²SCAN+rVV10 relaxed to zero stress. Its lower part is held, and the cut bonds there are capped with H. The learned PET-MAD-S 1.6 annealed both the glass and the slab's top, and r²SCAN+rVV10 then chose among several forms. This is one patch of 1.2 nm² of one glass, whose sites differ from each other and from other patches'. Its top has tetrahedra that share an edge, which may be unusually reactive. All that, and any count in its name, describes the surface as it was first made. A further search with nothing added, on learned potentials and then in DFT, found a rearranged form, which is the start here. Its energy against the first, in eV a cell, is -0.89 in r²SCAN+rVV10, -1.07 in RPBE and -0.80 in rev-vdW-DF2. Back bonds broken: 3 Si–N. New ones: 2 Si–N. It has 2 more NH and 1 fewer NH₂. Pairs of tetrahedra that share an edge, which may be unusually reactive: 6, against 5 at first. A real surface needn't have this form. For this impact it was repeated sideways, to 2 times the area. The cell is Si₆₂N₉₂H₅₆, over 233 Å², and 10.2 Å thick. Here only 54 atoms count as its back, and the rest are free.", "known_errors": "This is one trajectory, and no yield or mean. The first collision changes smoothly with the aim and the energy, but what leaves and what damage stays can change wholly with a shift of a few tenths of an Å, as a real surface's vibrations would bring. The surface is undamaged, where one under a plasma is soon disordered. The electrons stay in their ground state, so an ion's neutralisation energy and any heating of the electrons are left out. Along the part of its path that lies no more than 1 Å outside the slab, Lindhard and Scharff's formula puts the projectile's loss to them at 1.1 eV (21% of its energy), which is only a rough guide for so slow an atom, and ignores the slab's gap, which should lessen it. A real atom needs spin–orbit coupling to change its total spin, and so may well keep it through a collision in which this one loses it. The usual cells' sizes and frictions were tested with the learned potential NEP89 and a ZBL repulsion, on 780 impacts of Ar at 25 to 75 eV on 13 surfaces, against cells of about 800 to 1,500 atoms, which for the amorphous ones were wider but no deeper. The projectile's fate was the same in 97%, and the energy that it kept differed by a mean 0.4% of the impact's. Where either cell lost an atom off its top, both lost as many in about 70%. The counts of broken bonds differed by 28% of their mean. This sort of impact hasn't been checked against measurements.", "doubts": ["Some of these results are doubtful; see the notes after them."], "depths": "Depths count down from the host's top, which is the highest atom of its own elements in the slab at rest, outside any loose molecule, and are negative above that. Bonds are judged by distance.", "first_atoms_near_the_line_of_flight_in_r²SCAN": [{"atom": "N", "depth_Å": 4.2, "off_the_line_by_Å": 1.12, "bonded_to": "3 Si", "its_shortest_bond_Å": 1.69, "Bader_charge_e": -2.3}, {"atom": "Si", "depth_Å": 5.21, "off_the_line_by_Å": 0.41, "bonded_to": "4 N", "its_shortest_bond_Å": 1.74, "Bader_charge_e": 3.04}, {"atom": "N", "depth_Å": 4.34, "off_the_line_by_Å": 1.95, "bonded_to": "3 Si", "its_shortest_bond_Å": 1.72, "Bader_charge_e": -2.29}, {"atom": "N", "depth_Å": 5.55, "off_the_line_by_Å": 1.71, "bonded_to": "3 Si", "its_shortest_bond_Å": 1.75, "Bader_charge_e": -2.29}], "outcome_in_r²SCAN": "The O stays, and once relaxed lies 4.0 Å beneath the host's top, bonded to 1 Si and 1 N (1.45 to 1.64 Å). Nothing leaves within 274 fs. Once relaxed, atoms of the slab that have moved by over 1 Å: none. The furthest move is 0.61 Å. Bonds between its remaining atoms that are broken: 1 Si–N. New ones: none.", "the_trajectory_in_r²SCAN": {"fs": 274, "steps": 197, "the_projectile's_greatest_depth_Å": 4.41, "its_closest_approaches_Å": {"H": 1.78, "N": 1.26, "Si": 1.44}, "falls_to_a_lower_electronic_state": ["0.07 eV at 46 fs, to a lower spin, of which 0.07 went back into motion"], "greatest_kinetic_energy_of_one_of_the_slab's_atoms_eV": {"Si": {"in_the_trajectory": 0.98, "from_a_head-on_collision_of_two_free_atoms": 4.62}, "N": {"in_the_trajectory": 1.49, "from_a_head-on_collision_of_two_free_atoms": 4.98}, "H": {"in_the_trajectory": 0.06, "from_a_head-on_collision_of_two_free_atoms": 1.12}}, "where_the_energy_is_at_the_end_eV": {"the_motion_of_all_that_left": 0.0, "the_motion_of_all_that_stayed": 2.08, "potential_energy": 0.32, "taken_up_by_friction": 2.81, "lost_by_the_total's_error": -0.21}, "some_steps": {"columns": ["fs", "the projectile's depth, Å", "its kinetic energy, eV", "its nearest atom, Å", "the slab's kinetic energy, eV", "the potential energy, eV"], "rows": [[1.2, -0.89, 5.08, "H 2.87", 0.0, -0.08], [9.2, -0.26, 5.13, "H 2.47", 0.0, -0.14], [17.2, 0.37, 5.16, "H 2.19", 0.01, -0.19], [25.2, 1.0, 5.2, "H 2.13", 0.02, -0.23], [33.1, 1.63, 5.23, "H 2.25", 0.03, -0.26], [41.0, 2.26, 5.38, "N 2.27", 0.1, -0.48], [48.8, 2.89, 5.71, "N 1.78", 0.25, -0.96], [56.3, 3.51, 5.12, "N 1.32", 0.45, -0.54], [63.2, 3.92, 2.53, "N 1.40", 1.64, 0.89], [67.4, 4.01, 2.07, "Si 1.51", 2.23, 0.75], [121.4, 4.1, 0.01, "N 1.79", 2.75, 1.93], [193.4, 4.1, 0.1, "N 1.48", 2.68, 0.76], [266.9, 4.0, 0.07, "N 1.47", 2.08, 0.33]]}}, "the_hardest_collision": {"about": "The step with the greatest force on the projectile, before anything had left. Its potential energy counts from the slab at rest and the projectile far away, and is a single point in each method on r²SCAN's structures.", "fs": 63.2, "depth_Å": 3.92, "nearest_atom": "N", "distance_Å": 1.4, "r²SCAN_force_eV_per_Å": 14.4, "the_projectile's_kinetic_energy_eV": 2.53, "potential_energy_eV": {"r²SCAN": 0.88, "r²SCAN+rVV10": 0.76, "PBEsol": 0.02, "RPBE": 1.31}, "the_methods'_spread": "1.29 eV, which is 26% of the impact's energy"}, "afterwards": {"about": "The slab was relaxed in r²SCAN to forces of 0.04 eV/Å, which can leave a few tenths of an eV of strain. The lasting energy is that of this slab over the untouched slab's and the free projectile's. The other methods' are single points on r²SCAN's structures.", "lasting_energy_eV (negative is downhill)": {"r²SCAN": -1.46, "r²SCAN+rVV10": -1.56, "PBEsol": -2.21, "RPBE": -1.05}, "methods_on_its_sign": "they agree", "the_projectile's_place": "-0.20 -0.41 -3.96"}, "starting_structure": {"about": "36 atoms at and beneath the first contact, relaxed in r²SCAN. All places are in Cartesian Å, with x and y from the aim, and z from the host's top. The line of flight crosses x = y = 0 at z = 2.73.", "cell": [[-10.136, 10.854, 0.0], [-11.321, -10.854, 0.0], [0.0, 0.0, 24.2]], "r²SCAN_gap_on_these_k-points_eV": 4.22, "atoms": ["H 2.81 3.44 0.73", "H -4.10 -1.17 -0.88", "H 0.13 2.11 -1.05", "H 3.26 -2.44 -1.13", "H 2.00 -3.48 -1.36", "N 1.08 2.17 -1.40", "N -4.95 -1.18 -1.43", "Si 2.14 3.57 -1.51", "N 2.59 -2.79 -1.81", "H 0.64 -5.15 -2.11", "H 2.24 -0.89 -2.41", "H -0.08 3.54 -2.60", "N 3.00 2.65 -2.66", "N -1.04 3.28 -2.77", "Si 1.78 1.47 -2.84", "N 2.47 -0.06 -2.98", "H -0.92 -2.07 -3.08", "Si 3.33 -3.29 -3.30", "N -3.11 1.97 -3.31", "N 4.36 -1.90 -3.72", "Si -2.58 -3.54 -3.79", "Si -1.45 1.96 -3.83", "N -1.50 -2.26 -3.88", "Si 3.82 -0.27 -4.04", "N -3.81 -0.68 -4.13", "N -1.09 0.29 -4.20", "N 1.95 -3.86 -4.32", "N 0.97 1.69 -4.34", "Si -4.18 1.04 -4.34", "Si -2.19 -0.91 -4.63", "Si 0.33 0.25 -5.21", "Si 0.52 3.04 -5.36", "N -1.15 2.70 -5.42", "N 1.17 -1.24 -5.55", "Si 1.42 -2.96 -5.74", "N 0.00 0.63 -6.90"]}, "notes_on_the_results": {"doubts": ["The total energy rose by up to 0.21 eV (4% of the impact's energy)."]}, "run_times": ["r²SCAN relaxation in VASP (210 atoms): 3,428 s on 32 vCPUs (Intel Xeon).", "single points of a free atom or molecule in VASP, in several spin states (r²SCAN) (1 atoms): 85 s on 16 vCPUs (AMD EPYC).", "a leg of a r²SCAN trajectory in VASP, 6 runs (211 atoms): 944 to 10,025 s each on 32 vCPUs (AMD EPYC, Intel Xeon).", "single points in VASP (r²SCAN, r²SCAN+rVV10, PBEsol, RPBE), 3 runs (210 to 211 atoms): 425 to 827 s each on 32 vCPUs (Intel Xeon).", "single points of a free atom or molecule in VASP, in several spin states (r²SCAN, r²SCAN+rVV10, PBEsol, RPBE) (1 atoms): 234 s on 16 vCPUs (AMD EPYC).", "r²SCAN relaxation in VASP, after an impact (211 atoms): 2,993 s on 32 vCPUs (Intel Xeon).", "r²SCAN single point in VASP, with Bader's charges by critic2 (210 atoms): 296 s on 32 vCPUs (AMD EPYC)."]}